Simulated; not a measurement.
{"material": "P-31m CaSb₂O₆(10-12) on I-42d ZnGeP₂(100)", "family": "junctions of semiconductors and insulators", "design": {"substrate": "ZnGeP2", "film": "CaSb2O6", "fit": 1}, "method": "One abrupt interface between two stoichiometric slabs in vacuum, at 0 K, with the film strained to the substrate. Indices are on the axes of each space group's standard setting. Each crystal was relaxed beforehand in r²SCAN+rVV10 in VASP. The learned potential PET-MAD ranked its faces and endings, and with D3 chose the arrangement, and but for magnetic metals and some other magnets set the film's thinning and inner displacements and each slab's far face, which DFT holds as they are. r²SCAN+rVV10 in our DFT code (PAW, 480 eV, dipole correction) relaxed up to 6 Å on each side of the interface, and the same atoms of each slab alone, for up to three pairs of endings. The values are those of the pair with the highest work of separation less the cost of its two cuts, which is the potential's less what the bare slabs gain in DFT. Band edges are those of the unstrained bulk crystals in HSE06, plus any spin–orbit shift from r²SCAN in VASP, lined up by the atoms' potentials in each slab's middle, and followed to the interface along any field there.", "check_against_measurements": {"summary": "The valence offsets were compared with published measurements on 103 pairs, whatever face was measured, and the conduction offsets on 40, many of them derived from measured gaps. They were 0.91 and 0.93 eV off (root mean square). Half of the valence offsets were within 0.38 eV, but 19 missed by over 1 eV, and the worst by 3.9 eV. Sorted afterwards, those with a face that is said to be made neutral by a partly filled plane, or with a warning of a field, did no better than predicting no change, and those with a gap of over 6 eV were about 1.2 eV off. The work and the dipole are unchecked. About a fifth of the library was added after this comparison: most of its magnets, ordered alloys and semimetals, every crystal of over 24 atoms, and those with Pr, Nd or a noble gas.", "properties": {"valence offset": {"bar": "missed, with a mean error in a change of 0.92 eV, against a bar of 0.35 and 1.76 for predicting no change", "least_change_taken_as_resolved": "0.95 eV"}, "conduction offset": {"bar": "missed, with a mean error in a change of 0.70 eV, against a bar of 0.35 and 1.42 for predicting no change", "least_change_taken_as_resolved": "0.95 eV"}}}, "warnings": ["Nothing tests how far the two crystals would react in time, or whether this interface could be grown. Other faces, endings or oxygen contents can give very different values."], "caution": "Some of these results are doubtful; see the notes after them.", "substrate": {"formula": "ZnGeP2", "space_group": "I-42d", "lattice_lengths_A": [5.432, 5.432, 10.681], "face": "(100)", "cells_in_the_ending": 1, "outer_planes_before_relaxing": "ZnGe, P₄ at 1.4 Å, Zn₂Ge₂ at 2.7 Å (the cut goes through a plane of Zn₂Ge₂, and leaves it partly filled, with ZnGe)", "on_the_relaxed_bare_face": "each element's outermost atom lies at a depth of 0.0 Å for Ge, 1.3 Å for Zn and 1.5 Å for P", "hse06_gap_eV": 1.87, "r2scan_rvv10_gap_without_spin_orbit_coupling_eV": 1.39, "spin_orbit_coupling_included": true, "bare_ionisation_energy_eV": 4.92, "bare_electron_affinity_eV": 3.06}, "film": {"formula": "CaSb2O6", "space_group": "P-31m", "lattice_lengths_A": [5.253, 5.253, 4.989], "face": "(10-12)", "cells_in_the_ending": 1, "outer_planes_before_relaxing": "SbO, O₂ at 0.7 Å, CaO at 1.0 Å, O at 1.4 Å (the cut goes through a plane of SbO₂, and leaves it partly filled, with SbO)", "on_the_relaxed_bare_face": "each element's outermost atom lies at a depth of 0.0 Å for O, 0.8 Å for Sb and 1.1 Å for Ca", "note": "The lattice lengths are the unstrained crystal's, and the bare levels the strained film's.", "hse06_gap_eV": 4.8, "r2scan_rvv10_gap_without_spin_orbit_coupling_eV": 3.64, "spin_orbit_coupling_included": true, "bare_ionisation_energy_eV": 8.79, "bare_electron_affinity_eV": 3.98}, "fit": "1 cell of CaSb₂O₆(10-12) on 1 of ZnGeP₂(100), with [1-210] along [010], in 58.0 Å² and 153 atoms; the film is strained by +3.4% and +2.9% in the plane and −2.8% along its normal", "values": {"valence_offset_eV": -3.85, "conduction_offset_eV": -0.91, "work_of_separation_J_per_m2": 1.43, "shortest_distance_across_A": 1.64, "interface_dipole_eV": 0.01, "alignment": "staggered (type II), with the lower conduction edge in CaSb₂O₆ and the higher valence edge in ZnGeP₂"}, "standard_errors": {"work_of_separation_J_per_m2": 0.07, "valence_offset_eV": 0.17, "conduction_offset_eV": 0.17, "interface_dipole_eV": 0.18, "shortest_distance_across_A": 0.04}, "definitions": {"valence_offset_eV": "The film's valence edge less the substrate's.", "conduction_offset_eV": "The film's conduction edge less the substrate's.", "work_of_separation_J_per_m2": "The energy to part the interface into two relaxed slabs, with the film still strained.", "shortest_distance_across_A": "The shortest distance between an atom of the substrate and one of the film.", "interface_dipole_eV": "How far joining raises the film's levels against the substrate's, from where a common vacuum level puts them.", "standard_errors": "Rough allowances for tied endings, a field in a slab, charge in r²SCAN's bands or a semimetal's gap on the k-mesh. They aren't statistical, and leave out the method's own error."}, "search": ["the learned potential PET-MAD, with D3's dispersion, relaxed 64 placings of 2 pairs of endings, and has a work of separation of 1.60 J/m² for this one", "ZnGeP₂ ends, before relaxing and in one cell of its face, in ZnGe, P₄ at 1.4 Å, Zn₂Ge₂ at 2.7 Å (the cut goes through a plane of Zn₂Ge₂, and leaves it partly filled, with ZnGe)", "CaSb₂O₆ ends, before relaxing and in one cell of its face, in SbO, O₂ at 0.7 Å, CaO at 1.0 Å, O at 1.4 Å (the cut goes through a plane of SbO₂, and leaves it partly filled, with SbO)"], "other_endings": ["in the same DFT with ZnGeP₂ ending in P₂, Zn₂Ge₂ at 1.4 Å, P₄ at 2.7 Å (the cut goes through a plane of P₄, and leaves it partly filled, with P₂), which ranks 0.03 J/m² behind: valence offset −3.52 eV, conduction offset −0.58 eV, dipole −0.34 eV and work of separation 1.30 J/m², with a bare ionisation energy of 5.61 eV for ZnGeP₂ and O–P nearest across (its joined cell's furthest atom, of P, moved 1.02 Å; less sure, for the start of a reaction or of mixing)", "another pair of endings ties with the first, in this ranking or in the potential's alone, so its values could have come first"], "bonding": "shortest distance across 1.64 Å (O–P, the film's atom first); contacts within 1.17 times their covalent radii and 0.7 Å of both atoms' shortest: O–P 1.7 per nm² at 1.64 Å, O–Ge 3.4 per nm² at 1.79–1.85 Å, O–Zn 1.7 per nm² at 1.98 Å, Sb–P 1.7 per nm² at 2.55 Å, Ca–P 3.4 per nm² at 2.98–3.10 Å", "structure": {"cell_A": [[5.432, 0.0, 0.0], [0.0, 10.681, 0.0], [0.0, 0.0, 57.6]], "symbols": "Zn Ge P P P P Zn Zn Ge Ge P P P P Zn Zn Ge Ge P P P P Zn Zn Ge Ge P P P P Zn Zn Ge Ge P P P P Zn Zn Ge Ge P P P P Zn Zn Ge Ge P P P P Zn Zn Ge Ge P P P P Zn Zn Ge Ge P P P P Zn Ge O Sb O O Ca O O Sb O O Sb O O Ca O O Sb O O Sb O O Ca O O Sb O O Sb O O Ca O O Sb O O Sb O O Ca O O Sb O O Sb O O Ca O O Sb O O Sb O O Ca O O Sb O O Sb O O Ca O O Sb O O Sb O O Ca O O Sb O", "substrate_atoms": 72, "positions_from_the_learned_potential_A": [[5.43, 2.69, 8.11], [4.99, 7.4, 6.74], [4.69, 8.71, 8.6], [1.63, 1.21, 8.29], [0.87, 7.12, 8.67], [3.85, 4.24, 8.46], [2.79, 8.0, 9.87], [0.17, 0.05, 9.77], [2.65, 2.67, 9.79], [5.33, 5.35, 9.93], [1.33, 4.01, 11.2], [4.03, 6.64, 11.34], [4.06, 1.31, 11.13], [1.41, 9.37, 11.25], [5.41, 2.64, 12.55], [2.66, 5.29, 12.63], [0.01, 8.02, 12.58], [2.75, 0.02, 12.57], [4.07, 9.35, 13.92], [1.38, 1.34, 13.94], [1.34, 6.68, 13.94], [4.07, 4.01, 13.97], [2.72, 8.01, 15.3], [0.0, 0.0, 15.3], [2.72, 2.67, 15.3], [0.0, 5.34, 15.3], [1.36, 4.01, 16.64], [4.1, 6.68, 16.66], [4.05, 1.34, 16.66], [1.36, 9.35, 16.68], [0.0, 2.67, 18.02], [2.72, 5.34, 18.02], [0.0, 8.01, 18.02], [2.72, 0.0, 18.02], [4.07, 9.35, 19.35], [1.38, 1.34, 19.38], [1.34, 6.68, 19.38], [4.07, 4.01, 19.4], [2.72, 8.01, 20.73], [0.0, 0.0, 20.73], [2.72, 2.67, 20.73], [0.0, 5.34, 20.73], [1.36, 4.01, 22.07], [4.1, 6.68, 22.09], [4.05, 1.34, 22.09], [1.36, 9.35, 22.11], [0.0, 2.67, 23.45], [2.72, 5.34, 23.45], [0.0, 8.01, 23.45], [2.72, 0.0, 23.45], [4.07, 9.35, 24.78], [1.38, 1.34, 24.81], [1.34, 6.68, 24.81], [4.07, 4.01, 24.83], [2.71, 8.02, 26.15], [5.41, 0.02, 26.14], [2.73, 2.67, 26.19], [5.43, 5.33, 26.17], [1.4, 4.05, 27.53], [4.09, 6.68, 27.48], [4.07, 1.31, 27.55], [1.3, 9.35, 27.49], [0.12, 2.65, 28.87], [2.72, 5.45, 28.96], [5.42, 7.98, 28.86], [2.7, 10.58, 28.85], [3.8, 9.01, 30.14], [1.35, 1.2, 30.25], [1.29, 6.91, 30.45], [4.24, 4.03, 30.14], [5.12, 10.58, 31.0], [5.13, 5.57, 31.54], [2.89, 2.39, 50.86], [2.76, 0.6, 50.07], [1.99, 9.66, 50.58], [0.77, 4.23, 50.12], [2.35, 7.57, 49.69], [4.49, 0.17, 49.58], [3.43, 5.26, 49.57], [2.4, 3.51, 49.26], [1.79, 1.61, 48.69], [0.4, 6.77, 48.78], [5.15, 4.84, 48.57], [4.12, 3.16, 48.23], [3.52, 8.22, 47.88], [5.22, 0.93, 47.67], [1.41, 4.22, 47.64], [0.84, 9.24, 47.34], [5.23, 7.54, 47.02], [4.49, 5.69, 46.86], [3.22, 0.05, 46.52], [2.51, 8.86, 46.28], [1.51, 7.13, 46.03], [0.84, 1.6, 45.73], [2.5, 4.87, 45.64], [4.22, 8.19, 45.41], [3.53, 2.64, 45.17], [2.53, 0.91, 44.86], [1.82, 9.72, 44.62], [0.5, 4.15, 44.4], [5.23, 2.27, 44.16], [4.24, 0.54, 43.86], [3.54, 5.68, 43.61], [5.24, 8.99, 43.45], [1.51, 1.62, 43.29], [0.81, 6.75, 43.04], [5.24, 5.02, 42.74], [4.54, 3.14, 42.49], [3.22, 8.25, 42.28], [2.52, 6.38, 42.03], [1.52, 4.65, 41.73], [0.82, 9.78, 41.48], [2.52, 2.41, 41.32], [4.22, 5.72, 41.16], [3.53, 0.17, 40.92], [2.53, 9.13, 40.61], [1.82, 7.25, 40.37], [0.5, 1.68, 40.15], [5.23, 10.48, 39.91], [4.24, 8.76, 39.6], [3.54, 3.21, 39.36], [5.24, 6.52, 39.2], [1.51, 9.83, 39.03], [0.81, 4.28, 38.79], [5.24, 2.55, 38.49], [4.54, 0.67, 38.24], [3.22, 5.78, 38.03], [2.52, 3.91, 37.78], [1.52, 2.18, 37.48], [0.86, 7.28, 37.23], [2.56, 10.63, 37.14], [4.22, 3.24, 36.89], [3.56, 8.36, 36.63], [2.55, 6.63, 36.36], [1.84, 4.76, 36.08], [0.56, 9.83, 35.92], [5.27, 7.95, 35.67], [4.26, 6.25, 35.34], [3.6, 0.68, 35.06], [5.22, 4.05, 34.93], [1.54, 7.33, 34.77], [0.88, 1.74, 34.41], [5.32, 10.68, 34.28], [4.64, 8.81, 33.96], [3.18, 3.18, 33.54], [2.59, 1.29, 33.45], [1.57, 10.25, 33.18], [0.62, 4.94, 32.98], [2.67, 8.06, 32.9], [4.32, 0.59, 32.64], [3.57, 5.94, 32.42], [2.41, 4.27, 31.99], [2.09, 1.85, 31.54]], "relaxed_positions_A": [[5.43, 2.69, 8.11], [4.99, 7.4, 6.74], [4.69, 8.71, 8.6], [1.63, 1.21, 8.29], [0.87, 7.12, 8.67], [3.85, 4.24, 8.46], [2.79, 8.0, 9.87], [0.17, 0.05, 9.77], [2.65, 2.67, 9.79], [5.33, 5.35, 9.93], [1.33, 4.01, 11.2], [4.03, 6.64, 11.34], [4.06, 1.31, 11.13], [1.41, 9.37, 11.25], [5.41, 2.64, 12.55], [2.66, 5.29, 12.63], [0.01, 8.02, 12.58], [2.75, 0.02, 12.57], [4.07, 9.35, 13.92], [1.38, 1.34, 13.94], [1.34, 6.68, 13.94], [4.07, 4.01, 13.97], [2.72, 8.01, 15.3], [0.0, 0.0, 15.3], [2.72, 2.67, 15.3], [0.0, 5.34, 15.3], [1.36, 4.01, 16.64], [4.1, 6.68, 16.66], [4.05, 1.34, 16.66], [1.36, 9.35, 16.68], [0.0, 2.67, 18.02], [2.72, 5.34, 18.02], [0.0, 8.01, 18.02], [2.72, 0.0, 18.02], [4.07, 9.35, 19.35], [1.38, 1.34, 19.38], [1.34, 6.68, 19.38], [4.07, 4.01, 19.4], [2.72, 8.01, 20.73], [0.0, 0.0, 20.73], [2.72, 2.67, 20.73], [0.0, 5.34, 20.73], [1.36, 4.01, 22.07], [4.1, 6.68, 22.09], [4.05, 1.34, 22.09], [1.36, 9.35, 22.11], [0.0, 2.67, 23.45], [2.72, 5.34, 23.45], [0.0, 8.01, 23.45], [2.72, 0.0, 23.45], [4.07, 9.35, 24.78], [1.38, 1.34, 24.81], [1.34, 6.68, 24.81], [4.07, 4.01, 24.83], [2.71, 8.02, 26.15], [5.4, 0.02, 26.13], [2.73, 2.68, 26.19], [5.43, 5.33, 26.17], [1.4, 4.05, 27.54], [4.08, 6.68, 27.5], [4.07, 1.32, 27.56], [1.29, 9.35, 27.48], [0.11, 2.65, 28.87], [2.74, 5.43, 28.99], [5.41, 7.99, 28.84], [2.7, 10.58, 28.83], [3.78, 9.01, 30.13], [1.35, 1.16, 30.24], [1.24, 6.94, 30.46], [4.25, 4.0, 30.2], [5.13, 10.56, 30.98], [5.13, 5.58, 31.58], [2.89, 2.41, 50.84], [2.75, 0.62, 50.05], [1.98, 9.68, 50.56], [0.76, 4.25, 50.1], [2.34, 7.59, 49.67], [4.48, 0.19, 49.56], [3.42, 5.28, 49.55], [2.39, 3.53, 49.24], [1.78, 1.63, 48.68], [0.39, 6.79, 48.76], [5.14, 4.86, 48.56], [4.11, 3.18, 48.22], [3.51, 8.24, 47.86], [5.21, 0.95, 47.66], [1.41, 4.24, 47.62], [0.83, 9.25, 47.33], [5.22, 7.56, 47.01], [4.48, 5.71, 46.84], [3.22, 0.07, 46.51], [2.5, 8.88, 46.26], [1.5, 7.15, 46.01], [0.83, 1.62, 45.71], [2.5, 4.89, 45.62], [4.21, 8.21, 45.4], [3.52, 2.66, 45.15], [2.52, 0.93, 44.85], [1.82, 9.74, 44.6], [0.5, 4.17, 44.39], [5.23, 2.29, 44.14], [4.23, 0.56, 43.84], [3.53, 5.7, 43.59], [5.23, 9.0, 43.43], [1.5, 1.64, 43.27], [0.8, 6.76, 43.03], [5.24, 5.04, 42.72], [4.53, 3.16, 42.48], [3.21, 8.27, 42.26], [2.51, 6.4, 42.02], [1.51, 4.67, 41.71], [0.82, 9.8, 41.47], [2.52, 2.43, 41.31], [4.21, 5.74, 41.14], [3.52, 0.19, 40.9], [2.52, 9.15, 40.6], [1.82, 7.27, 40.35], [0.5, 1.7, 40.14], [5.23, 10.5, 39.89], [4.23, 8.77, 39.59], [3.53, 3.23, 39.34], [5.23, 6.53, 39.18], [1.5, 9.85, 39.02], [0.8, 4.3, 38.77], [5.24, 2.57, 38.47], [4.53, 0.69, 38.23], [3.21, 5.8, 38.01], [2.51, 3.93, 37.76], [1.51, 2.2, 37.46], [0.85, 7.29, 37.24], [2.56, 10.63, 37.07], [4.21, 3.26, 36.89], [3.56, 8.37, 36.66], [2.54, 6.65, 36.34], [1.84, 4.78, 36.08], [0.54, 9.85, 35.94], [5.26, 7.96, 35.67], [4.25, 6.27, 35.35], [3.61, 0.68, 35.07], [5.18, 4.03, 34.84], [1.54, 7.37, 34.79], [0.89, 1.73, 34.42], [5.33, 10.68, 34.27], [4.63, 8.81, 33.98], [3.19, 3.16, 33.54], [2.6, 1.29, 33.44], [1.59, 10.23, 33.23], [0.58, 5.09, 33.07], [2.65, 8.03, 32.85], [4.33, 0.57, 32.66], [3.52, 5.94, 32.41], [2.4, 4.25, 31.94], [2.14, 1.78, 31.54]], "largest_force_eV_per_A": 0.035}, "notes_on_the_results": {"known_limit": "Our DFT code often warns that a k-mesh, which is shifted off Γ, lacks the crystal's symmetry. For 107 bulk crystals with that warning, the HSE06 gaps were within 0.1 eV of VASP's. Its effect on the slabs is untested. ", "warnings": ["ZnGeP₂'s bare levels, and so the dipole, are those of its partly filled plane, and may be far from a real surface's. So may the line-up, where the crystals hardly bond.", "In the slab of CaSb₂O₆, the elements' potentials have shifted from the bulk's by amounts that differ by 0.25 eV, and their mean places its edges.", "CaSb₂O₆'s bare levels, and so the dipole, are those of its partly filled plane, and may be far from a real surface's. So may the line-up, where the crystals hardly bond."]}, "run_times": ["structure search with the learned potential PET-MAD and D3 (153 atoms): 906 s on 16 vCPUs (AMD EPYC).", "r²SCAN+rVV10 potentials and edges of a bulk crystal in our DFT code, 2 runs (8 to 9 atoms): 4 to 5 s each on 16 vCPUs (AMD EPYC).", "HSE06 band edges of a bulk crystal in our DFT code, 2 runs (8 to 9 atoms): 10 to 21 s each on 16 vCPUs (AMD EPYC).", "r²SCAN+rVV10 relaxation of a slab in our DFT code, 5 runs (72 to 153 atoms): 53 to 703 s each on 16 vCPUs (AMD EPYC, Intel Xeon).", "r²SCAN+rVV10 single point of a slab in our DFT code, 5 runs (72 to 153 atoms): 26 to 351 s each on 16 vCPUs (AMD EPYC, Intel Xeon)."]}